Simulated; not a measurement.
{"material": "Cmce P(010) on I4₁/amd TiO₂(101)", "family": "junctions of semiconductors and insulators", "design": {"substrate": "TiO2 I4_1/amd", "film": "P", "fit": 1}, "method": "One abrupt interface between two stoichiometric slabs in vacuum, at 0 K, with the film strained to the substrate. Indices are on the axes of each space group's standard setting. Each crystal was relaxed beforehand in r²SCAN+rVV10 in VASP. The learned potential PET-MAD ranked its faces and endings, and with D3 chose the arrangement, and but for magnetic metals and some other magnets set the film's thinning and inner displacements and each slab's far face, which DFT holds as they are. r²SCAN+rVV10 in our DFT code (PAW, 480 eV, dipole correction) relaxed up to 6 Å on each side of the interface, and the same atoms of each slab alone, for up to three pairs of endings. The values are those of the pair with the highest work of separation less the cost of its two cuts, which is the potential's less what the bare slabs gain in DFT. Band edges are those of the unstrained bulk crystals in HSE06, plus any spin–orbit shift from r²SCAN in VASP, lined up by the atoms' potentials in each slab's middle, and followed to the interface along any field there.", "check_against_measurements": {"summary": "The valence offsets were compared with published measurements on 103 pairs, whatever face was measured, and the conduction offsets on 40, many of them derived from measured gaps. They were 0.91 and 0.93 eV off (root mean square). Half of the valence offsets were within 0.38 eV, but 19 missed by over 1 eV, and the worst by 3.9 eV. Sorted afterwards, those with a face that is said to be made neutral by a partly filled plane, or with a warning of a field, did no better than predicting no change, and those with a gap of over 6 eV were about 1.2 eV off. The work and the dipole are unchecked. About a fifth of the library was added after this comparison: most of its magnets, ordered alloys and semimetals, every crystal of over 24 atoms, and those with Pr, Nd or a noble gas.", "properties": {"valence offset": {"bar": "missed, with a mean error in a change of 0.92 eV, against a bar of 0.35 and 1.76 for predicting no change", "least_change_taken_as_resolved": "0.95 eV"}, "conduction offset": {"bar": "missed, with a mean error in a change of 0.70 eV, against a bar of 0.35 and 1.42 for predicting no change", "least_change_taken_as_resolved": "0.95 eV"}}}, "known_limit": "Our DFT code often warns that a k-mesh, which is shifted off Γ, lacks the crystal's symmetry. For 107 bulk crystals with that warning, the HSE06 gaps were within 0.1 eV of VASP's. Its effect on the slabs is untested.", "warnings": ["Nothing tests how far the two crystals would react in time, or whether this interface could be grown. Other faces, endings or oxygen contents can give very different values."], "caution": "Some of these results are doubtful; see the notes after them.", "substrate": {"formula": "TiO2", "space_group": "I4_1/amd", "lattice_lengths_A": [3.785, 3.785, 9.516], "face": "(101)", "cells_in_the_ending": 1, "outer_planes_before_relaxing": "O, TiO at 0.8 Å, TiO at 1.5 Å, O at 2.3 Å", "on_the_relaxed_bare_face": "each element's outermost atom lies at a depth of 0.0 Å for O and 0.8 Å for Ti", "hse06_gap_eV": 3.59, "r2scan_rvv10_gap_without_spin_orbit_coupling_eV": 2.48, "spin_orbit_coupling_included": false, "bare_ionisation_energy_eV": 8.53, "bare_electron_affinity_eV": 4.94}, "film": {"formula": "P", "space_group": "Cmce", "lattice_lengths_A": [3.287, 10.659, 4.484], "face": "(010)", "cells_in_the_ending": 1, "outer_planes_before_relaxing": "P₂, P₂ at 2.1 Å", "note": "The lattice lengths are the unstrained crystal's, and the bare levels the strained film's.", "hse06_gap_eV": 0.39, "r2scan_rvv10_gap_without_spin_orbit_coupling_eV": 0.01, "spin_orbit_coupling_included": false, "bare_ionisation_energy_eV": 4.61, "bare_electron_affinity_eV": 4.22}, "fit": "4 cells of P(010) on 3 of TiO₂(101), with [10-1] along [1-1-1], in 58.2 Å² and 188 atoms; the film is strained by +2.6% and −3.9% in the plane and +0.9% along its normal", "values": {"valence_offset_eV": 3.38, "conduction_offset_eV": 0.18, "work_of_separation_J_per_m2": 0.33, "shortest_distance_across_A": 2.99, "interface_dipole_eV": -0.54, "alignment": "staggered (type II), with the lower conduction edge in TiO₂ and the higher valence edge in P"}, "standard_errors": {"valence_offset_eV": 0.2, "conduction_offset_eV": 0.2, "interface_dipole_eV": 0.2}, "definitions": {"valence_offset_eV": "The film's valence edge less the substrate's.", "conduction_offset_eV": "The film's conduction edge less the substrate's.", "work_of_separation_J_per_m2": "The energy to part the interface into two relaxed slabs, with the film still strained.", "shortest_distance_across_A": "The shortest distance between an atom of the substrate and one of the film.", "interface_dipole_eV": "How far joining raises the film's levels against the substrate's, from where a common vacuum level puts them.", "standard_errors": "Rough allowances for tied endings, a field in a slab, charge in r²SCAN's bands or a semimetal's gap on the k-mesh. They aren't statistical, and leave out the method's own error."}, "search": ["the learned potential PET-MAD, with D3's dispersion, relaxed 32 placings, and has a work of separation of 0.37 J/m² for this one", "TiO₂ ends, before relaxing and in one cell of its face, in O, TiO at 0.8 Å, TiO at 1.5 Å, O at 2.3 Å", "P ends, before relaxing and in one cell of its face, in P₂, P₂ at 2.1 Å"], "other_endings": [], "bonding": "shortest distance across 2.99 Å (P–O, the film's atom first); contacts within 1.17 times their covalent radii and 0.7 Å of both atoms' shortest: none", "structure": {"cell_A": [[1.893, 5.121, 0.0], [-9.463, 5.121, 0.0], [0.0, 0.0, 60.48]], "symbols": "O Ti O O Ti O O Ti O O Ti O O Ti O O Ti O O Ti O O Ti O O Ti O O Ti O O Ti O O Ti O O Ti O O Ti O O Ti O O Ti O O Ti O O Ti O O Ti O O Ti O O Ti O O Ti O O Ti O O Ti O O Ti O O Ti O O Ti O O Ti O O Ti O O Ti O O Ti O O Ti O O Ti O O Ti O O Ti O O Ti O P P P P P P P P P P P P P P P P P P P P P P P P P P P P P P P P P P P P P P P P P P P P P P P P P P P P P P P P P P P P P P P P P P P P P P P P P P P P P P P P", "substrate_atoms": 108, "positions_from_the_learned_potential_A": [[-5.68, 6.07, 7.21], [-5.68, 7.68, 8.06], [-3.79, 8.18, 7.84], [-7.57, 4.52, 8.61], [-5.69, 4.89, 8.63], [-5.68, 6.75, 9.57], [-5.68, 4.5, 10.67], [-5.67, 6.26, 11.47], [-3.79, 6.66, 11.59], [-5.68, 8.14, 12.15], [-5.68, 3.39, 12.29], [-5.68, 5.23, 13.03], [-3.79, 8.17, 14.2], [-5.68, 4.9, 14.93], [-3.79, 5.26, 15.08], [-5.68, 6.74, 15.67], [-3.79, 7.11, 15.81], [-5.68, 3.83, 16.55], [-3.79, 6.77, 17.72], [-5.68, 3.5, 18.45], [-5.68, 8.99, 18.6], [-5.68, 5.34, 19.18], [-3.79, 5.71, 19.33], [-3.79, 7.55, 20.06], [-3.79, 5.38, 21.23], [-3.79, 7.22, 21.97], [-5.68, 7.57, 22.1], [-5.68, 3.94, 22.67], [-7.57, 4.34, 22.78], [-3.79, 6.09, 23.6], [-5.69, 8.97, 24.68], [-3.79, 5.72, 25.6], [-5.68, 6.09, 25.65], [-3.79, 7.54, 26.42], [-5.68, 8.04, 26.19], [-7.57, 4.53, 27.04], [-0.0, 0.95, 7.21], [-0.0, 2.56, 8.06], [-7.57, 8.18, 7.84], [-0.0, 4.52, 8.61], [-7.58, 10.01, 8.63], [-0.0, 1.63, 9.57], [-7.57, 9.62, 10.67], [0.0, 1.14, 11.47], [-7.57, 6.66, 11.59], [-0.0, 3.02, 12.15], [-7.57, 8.51, 12.29], [-0.0, 0.11, 13.03], [-7.57, 8.17, 14.2], [-7.57, 10.02, 14.93], [-7.57, 5.26, 15.08], [-0.0, 1.62, 15.67], [-7.57, 7.11, 15.81], [-7.57, 8.95, 16.55], [-7.57, 6.77, 17.72], [-7.57, 8.62, 18.45], [0.0, 3.86, 18.6], [-0.0, 0.22, 19.18], [-7.57, 5.71, 19.33], [-7.57, 7.55, 20.06], [-7.57, 5.38, 21.23], [-7.57, 7.22, 21.97], [0.0, 2.45, 22.1], [-7.57, 9.06, 22.67], [0.0, 4.34, 22.78], [-7.57, 6.09, 23.6], [-0.0, 3.85, 24.68], [-7.58, 5.72, 25.6], [-0.0, 0.97, 25.65], [-7.57, 7.54, 26.41], [0.0, 2.93, 26.2], [-0.01, 4.55, 27.03], [-1.9, 6.07, 7.21], [-3.79, 2.56, 8.06], [-1.89, 3.06, 7.84], [-3.79, 4.52, 8.61], [-1.9, 4.89, 8.63], [-1.89, 6.75, 9.57], [-1.89, 4.5, 10.67], [-1.89, 6.26, 11.47], [-1.89, 1.54, 11.59], [-3.79, 3.02, 12.15], [-1.89, 3.39, 12.29], [-1.89, 5.23, 13.03], [-1.89, 3.05, 14.2], [-1.89, 4.9, 14.93], [0.0, 5.26, 15.08], [-1.89, 6.74, 15.67], [-1.89, 1.99, 15.81], [-1.89, 3.83, 16.55], [-1.89, 1.65, 17.72], [-1.89, 3.5, 18.45], [-3.79, 3.86, 18.6], [-1.89, 5.34, 19.18], [0.0, 5.71, 19.33], [-1.89, 2.43, 20.06], [0.0, 5.38, 21.23], [-1.89, 2.1, 21.97], [-3.79, 2.45, 22.1], [-1.89, 3.94, 22.67], [-3.78, 4.33, 22.78], [0.0, 6.09, 23.59], [-3.79, 3.84, 24.69], [-0.01, 5.72, 25.6], [-1.89, 6.1, 25.65], [-1.89, 2.43, 26.42], [-3.79, 2.93, 26.21], [-3.78, 4.55, 27.04], [-3.64, 2.83, 53.27], [-1.99, 5.81, 53.26], [-2.94, 3.24, 51.18], [-0.8, 2.84, 51.17], [-2.68, 1.55, 47.93], [-2.94, 7.08, 47.92], [-1.99, 1.96, 45.81], [-1.74, 4.11, 45.8], [-3.63, 2.83, 42.55], [-1.99, 5.8, 42.54], [-2.94, 3.24, 40.44], [-0.79, 2.83, 40.43], [-2.68, 1.55, 37.18], [-2.94, 7.08, 37.17], [-1.99, 1.96, 35.06], [-1.74, 4.11, 35.05], [-3.46, 2.97, 31.81], [-1.85, 5.94, 31.78], [-2.77, 3.38, 29.72], [-0.62, 2.97, 29.74], [-5.53, 5.39, 53.27], [-5.78, 3.25, 53.26], [-4.83, 5.8, 51.18], [-2.69, 5.4, 51.17], [-4.57, 4.11, 47.93], [-6.72, 4.52, 47.92], [-3.89, 4.52, 45.81], [-3.63, 6.67, 45.8], [-5.52, 5.39, 42.55], [-5.78, 3.24, 42.54], [-4.83, 5.8, 40.44], [-2.68, 5.39, 40.43], [-4.57, 4.11, 37.18], [-6.72, 4.52, 37.17], [-3.89, 4.52, 35.06], [-3.63, 6.67, 35.05], [-5.33, 5.57, 31.84], [-5.59, 3.41, 31.85], [-4.68, 5.97, 29.73], [-2.52, 5.54, 29.67], [-7.42, 7.95, 53.27], [-7.67, 5.81, 53.26], [-6.73, 8.36, 51.18], [-4.58, 7.96, 51.17], [-6.47, 6.67, 47.93], [-8.62, 7.08, 47.92], [-5.78, 7.08, 45.81], [-7.41, 4.11, 45.8], [-7.41, 7.95, 42.55], [-7.67, 5.8, 42.54], [-6.72, 8.36, 40.44], [-4.58, 7.95, 40.43], [-6.47, 6.67, 37.18], [-8.62, 7.08, 37.17], [-5.78, 7.08, 35.06], [-7.41, 4.11, 35.05], [-7.23, 8.13, 31.83], [-7.48, 5.97, 31.88], [-6.53, 8.54, 29.74], [-4.38, 8.13, 29.75], [0.15, 5.39, 53.27], [-0.1, 3.25, 53.26], [-1.05, 0.68, 51.18], [-8.37, 5.4, 51.17], [1.1, 4.11, 47.93], [-1.05, 4.52, 47.92], [-7.67, 9.64, 45.81], [0.16, 1.55, 45.8], [0.16, 5.39, 42.55], [-0.1, 3.24, 42.54], [-1.05, 0.68, 40.44], [-8.36, 5.39, 40.43], [1.1, 4.11, 37.18], [-1.05, 4.52, 37.17], [-7.67, 9.64, 35.06], [0.16, 1.55, 35.05], [0.29, 5.54, 31.86], [0.07, 3.39, 31.84], [-0.87, 0.82, 29.79], [-8.18, 5.58, 29.79]], "relaxed_positions_A": [[-5.68, 6.07, 7.21], [-5.68, 7.68, 8.06], [-3.79, 8.18, 7.84], [-7.57, 4.52, 8.61], [-5.69, 4.89, 8.63], [-5.68, 6.75, 9.57], [-5.68, 4.5, 10.67], [-5.67, 6.26, 11.47], [-3.79, 6.66, 11.59], [-5.68, 8.14, 12.15], [-5.68, 3.39, 12.29], [-5.68, 5.23, 13.03], [-3.79, 8.17, 14.2], [-5.68, 4.9, 14.93], [-3.79, 5.26, 15.08], [-5.68, 6.74, 15.67], [-3.79, 7.11, 15.81], [-5.68, 3.83, 16.55], [-3.79, 6.77, 17.72], [-5.68, 3.5, 18.45], [-5.68, 8.99, 18.6], [-5.68, 5.34, 19.18], [-3.79, 5.71, 19.33], [-3.79, 7.55, 20.06], [-3.79, 5.38, 21.23], [-3.79, 7.22, 21.97], [-5.68, 7.57, 22.1], [-5.68, 3.94, 22.68], [-7.57, 4.34, 22.79], [-3.79, 6.1, 23.59], [-5.68, 8.98, 24.69], [-3.78, 5.75, 25.6], [-5.68, 6.13, 25.64], [-3.79, 7.56, 26.42], [-5.68, 8.07, 26.22], [-7.56, 4.57, 27.04], [-0.0, 0.95, 7.21], [-0.0, 2.56, 8.06], [-7.57, 8.18, 7.84], [-0.0, 4.52, 8.61], [-7.58, 10.01, 8.63], [-0.0, 1.63, 9.57], [-7.57, 9.62, 10.67], [0.0, 1.14, 11.47], [-7.57, 6.66, 11.59], [0.0, 3.02, 12.15], [-7.57, 8.51, 12.29], [0.0, 0.11, 13.03], [-7.57, 8.17, 14.2], [-7.57, 10.02, 14.93], [-7.57, 5.26, 15.08], [0.0, 1.62, 15.67], [-7.57, 7.11, 15.81], [-7.57, 8.95, 16.55], [-7.57, 6.77, 17.72], [-7.57, 8.62, 18.45], [0.0, 3.86, 18.6], [0.0, 0.22, 19.18], [-7.57, 5.71, 19.33], [-7.57, 7.55, 20.06], [-7.57, 5.38, 21.23], [-7.57, 7.22, 21.97], [-0.0, 2.45, 22.1], [-7.57, 9.06, 22.68], [-0.0, 4.34, 22.8], [-7.57, 6.1, 23.59], [0.0, 3.86, 24.7], [-7.57, 5.75, 25.6], [0.0, 1.0, 25.65], [-7.57, 7.57, 26.42], [0.0, 2.97, 26.24], [-0.0, 4.59, 27.04], [-1.9, 6.07, 7.21], [-3.79, 2.56, 8.06], [-1.89, 3.06, 7.84], [-3.79, 4.52, 8.61], [-1.9, 4.89, 8.63], [-1.89, 6.75, 9.57], [-1.89, 4.5, 10.67], [-1.89, 6.26, 11.47], [-1.89, 1.54, 11.59], [-3.79, 3.02, 12.15], [-1.89, 3.39, 12.29], [-1.89, 5.23, 13.03], [-1.89, 3.05, 14.2], [-1.89, 4.9, 14.93], [0.0, 5.26, 15.08], [-1.89, 6.74, 15.67], [-1.89, 1.99, 15.81], [-1.89, 3.83, 16.55], [-1.89, 1.65, 17.72], [-1.89, 3.5, 18.45], [-3.79, 3.86, 18.6], [-1.89, 5.34, 19.18], [0.0, 5.71, 19.33], [-1.89, 2.43, 20.06], [0.0, 5.38, 21.23], [-1.89, 2.1, 21.97], [-3.79, 2.45, 22.1], [-1.89, 3.94, 22.68], [-3.79, 4.34, 22.79], [0.0, 6.11, 23.59], [-3.79, 3.86, 24.7], [-0.0, 5.76, 25.6], [-1.89, 6.13, 25.64], [-1.89, 2.45, 26.42], [-3.79, 2.96, 26.23], [-3.79, 4.59, 27.04], [-3.6, 2.86, 53.33], [-1.96, 5.84, 53.32], [-2.91, 3.27, 51.24], [-0.76, 2.86, 51.23], [-2.65, 1.58, 47.99], [-2.91, 7.11, 47.98], [-1.96, 1.99, 45.87], [-1.7, 4.14, 45.86], [-3.6, 2.86, 42.61], [-1.96, 5.83, 42.6], [-2.91, 3.27, 40.5], [-0.76, 2.86, 40.49], [-2.65, 1.58, 37.24], [-2.91, 7.11, 37.23], [-1.96, 1.99, 35.12], [-1.7, 4.14, 35.11], [-3.44, 2.96, 31.85], [-1.86, 5.93, 31.83], [-2.76, 3.36, 29.74], [-0.62, 2.93, 29.76], [-5.5, 5.42, 53.33], [-5.74, 3.27, 53.32], [-4.8, 5.83, 51.24], [-2.66, 5.43, 51.23], [-4.54, 4.14, 47.99], [-6.69, 4.55, 47.98], [-3.85, 4.55, 45.87], [-3.6, 6.7, 45.86], [-5.49, 5.42, 42.61], [-5.74, 3.27, 42.6], [-4.8, 5.83, 40.5], [-2.65, 5.42, 40.49], [-4.54, 4.14, 37.24], [-6.69, 4.55, 37.23], [-3.85, 4.55, 35.12], [-3.6, 6.7, 35.11], [-5.33, 5.55, 31.86], [-5.58, 3.4, 31.89], [-4.68, 5.96, 29.74], [-2.52, 5.53, 29.71], [-7.39, 7.98, 53.33], [-7.64, 5.84, 53.32], [-6.69, 8.39, 51.24], [-4.55, 7.99, 51.23], [-6.43, 6.7, 47.99], [-8.58, 7.11, 47.98], [-5.75, 7.11, 45.87], [-7.38, 4.14, 45.86], [-7.38, 7.98, 42.61], [-7.64, 5.83, 42.6], [-6.69, 8.39, 40.5], [-4.54, 7.98, 40.49], [-6.43, 6.7, 37.24], [-8.58, 7.11, 37.23], [-5.75, 7.11, 35.12], [-7.38, 4.14, 35.11], [-7.23, 8.1, 31.87], [-7.49, 5.95, 31.9], [-6.53, 8.52, 29.77], [-4.38, 8.11, 29.79], [0.18, 5.42, 53.33], [-0.07, 3.27, 53.32], [-1.02, 0.71, 51.24], [-8.33, 5.43, 51.23], [1.14, 4.14, 47.99], [-1.01, 4.55, 47.98], [-7.64, 9.67, 45.87], [0.19, 1.58, 45.86], [0.19, 5.42, 42.61], [-0.07, 3.27, 42.6], [-1.01, 0.71, 40.5], [-8.33, 5.42, 40.49], [1.14, 4.14, 37.24], [-1.01, 4.55, 37.23], [-7.64, 9.67, 35.12], [0.19, 1.58, 35.11], [0.29, 5.52, 31.89], [0.07, 3.36, 31.87], [-0.88, 0.79, 29.79], [-8.19, 5.56, 29.8]], "largest_force_eV_per_A": 0.013}, "notes_on_the_results": {"warnings": ["The slab of TiO₂ carries a field, by which its levels are put 0.15 eV lower at the interface than in its middle. The values are less sure for that.", "r²SCAN all but closes P's gap, so its edges are less sure.", "In r²SCAN's narrower gaps the two crystals' bands overlap, so charge that passes between them may make the offsets too small."]}, "run_times": ["structure search with the learned potential PET-MAD and D3 (188 atoms): 644 s on 16 vCPUs (AMD EPYC).", "r²SCAN+rVV10 potentials and edges of a bulk crystal in our DFT code, 2 runs (4 to 6 atoms): 6 to 7 s each on 16 vCPUs (AMD EPYC, Intel Xeon).", "HSE06 band edges of a bulk crystal in our DFT code, 2 runs (4 to 6 atoms): 7 to 8 s each on 16 vCPUs (AMD EPYC).", "r²SCAN+rVV10 relaxation of a slab in our DFT code, 3 runs (80 to 188 atoms): 82 to 340 s each on 16 vCPUs (AMD EPYC, Intel Xeon).", "r²SCAN+rVV10 single point of a slab in our DFT code, 3 runs (80 to 188 atoms): 48 to 192 s each on 16 vCPUs (AMD EPYC, Intel Xeon)."]}